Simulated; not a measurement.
{"formula": "FrBe4As3", "space_group": "P4/mmm", "property": "effective masses", "method": {"name": "r²SCAN without spin–orbit coupling or phonons, as the bare bands' conductivity masses, averaged over each edge's carriers at 300 K", "program": "The DFT code and BoltzTraP2 26.3.1", "known_error": "In our tests against HSE06 with spin–orbit coupling, r²SCAN's mean masses were 8% off for the electrons of 12 semiconductors and 13% off for the holes of nine, which were mostly too light."}, "notes": ["A carrier's mass is the harmonic mean over directions.", "The distance to the next band is the least at one k-point, among the states within 0.1 eV of the edge.", "Spin–orbit coupling on its heavy atoms can change the masses markedly.", "Spin–orbit coupling splits a degenerate valence top, and can make the holes' density-of-states mass lighter.", "The remaining notes are on the crystal's structure and ground state.", "Nearly all the compounds of Fr from which the hull is built are copies of like elements' compounds, so a missing competing phase is likelier than usual.", "With spin–orbit coupling a gap in r²SCAN is usually too narrow, so it needn't be nearer the real one than the gap without."], "caution": "Some of these results are doubtful; see the notes after them.", "values": {"electron_mass_mₑ": 0.37, "electron_masses_by_direction_mₑ": {"in the ab plane": 0.32, "along c": 0.53}, "electron_density_of_states_mass_mₑ": 0.37, "effective_density_of_conduction_states_at_300_K_per_cm3": 5.7e+18, "conduction_bottom_at": "M", "distance_to_the_next_conduction_band_eV": 0.82, "hole_mass_mₑ": 0.37, "hole_masses_by_direction_mₑ": {"in the ab plane": 0.26, "along c": 3.2}, "hole_density_of_states_mass_mₑ": 1.4, "effective_density_of_valence_states_at_300_K_per_cm3": 4.1e+19, "valence_top_at": "Γ", "distance_to_the_next_valence_band_eV": 0.0}, "structure": {"cell": {"a": 3.822, "c": 10.551}, "sites": [["Fr", "1a", 0, 0, 0], ["Be", "4i", 0, 0.5, 0.3614], ["As", "1b", 0, 0, 0.5], ["As", "2h", 0.5, 0.5, 0.2473]], "relaxed_in": "r²SCAN", "starting_structure": "a guess, made by putting other elements into another crystal's structure, with its cell estimated from like compounds, by learned potentials and a fit to DFT's volumes"}, "ground_state": {"method": "r²SCAN", "program": "dft", "energy_above_hull_meV_per_atom": 0, "magnetic_order": "none"}, "notes_on_the_results": {"notes": ["Two bands meet at the valence top, to within 5 meV.", "A check of the slopes at some points suggests that the interpolation makes the holes about 8% too light.", "The remaining notes are on the crystal's structure and ground state.", "At its size, the gap in r²SCAN is typically 20 to 40% too narrow, by our tests, and can be under half the real one."]}, "run_times": {"this_property": ["r²SCAN single point with band energies, 3 runs (8 atoms, 128 k-points): from 12 s (bands at 45 k-points) to 20 s (bands at 126 k-points) on 4 vCPUs (Intel Xeon), summing to 49 s.", "r²SCAN single point with band energies, 4 runs (8 atoms, 128 k-points): from 4 s (bands at 252 k-points) to 9 s (bands at 250 k-points) on 16 vCPUs, summing to 27 s.", "BoltzTraP2, band interpolation and Boltzmann transport (8 atoms, 5 bands, 645 irreducible k-points): 17 s on 4 vCPUs (Intel Xeon).", "Together these used 12 vCPU-minutes."]}}